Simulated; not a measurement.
{"formula": "Ag3Mg2(PO4)3", "space_group": "C2/c", "property": "effective masses", "method": {"name": "r²SCAN without spin–orbit coupling or phonons, as the bare bands' conductivity masses, averaged over each edge's carriers at 300 K", "program": "The DFT code and BoltzTraP2 26.3.1", "known_error": "Our tests don't cover masses that fail their checks, or that are from a gap under 0.1 eV."}, "notes": ["Carrier masses, by BoltzTraP2 on the DFT code's bands in r²SCAN without spin–orbit coupling, whose gap is 0.06 eV. They are averaged over the carriers in all of a band edge's valleys at 300 K, with one relaxation time. Below, k is in the reciprocal axes of the conventional cell. The figures in these notes are only a guide, and aren't given as values.", "The remaining notes are on the crystal's structure and ground state.", "r²SCAN can choose the wrong magnetic order, or give one to a crystal that really has none."], "caution": "Some of these results are doubtful; see the notes after them.", "values": {"electron_mass_mₑ": null, "hole_mass_mₑ": null}, "structure": {"cell": {"a": 12.396, "b": 12.598, "c": 6.468, "beta": 115.87}, "sites": [["Ag", "4a", 0, 0, 0], ["Ag", "4e", 0, 0.2661, 0.25], ["Ag", "4e", 0, 0.5132, 0.25], ["Mg", "8f", 0.2257, 0.3408, 0.1382], ["P", "4e", 0, 0.7874, 0.25], ["P", "8f", 0.2401, 0.395, 0.6426], ["O", "8f", 0.0502, 0.2858, 0.964], ["O", "8f", 0.0932, 0.1388, 0.7264], ["O", "8f", 0.1243, 0.0888, 0.2911], ["O", "8f", 0.1752, 0.4976, 0.1134], ["O", "8f", 0.1855, 0.3374, 0.4093], ["O", "8f", 0.2256, 0.3255, 0.8232]], "relaxed_in": "r²SCAN", "starting_structure": "a guess, made by putting other elements into another crystal's structure, and relaxing or resizing it with learned potentials"}, "ground_state": {"method": "r²SCAN", "program": "dft", "energy_above_hull_meV_per_atom": 3, "magnetic_order": "ferrimagnetic"}, "notes_on_the_results": {"notes": ["Electrons, whose edge lies at the zone-boundary point k = (0.5, 0.5, 0): 1.91 mₑ at 4° from c, 2.77 at 4° from the normal to the bc plane and 9.86 along b, with a harmonic mean of 3.04. Their density-of-states mass, that of one band with both spins which would hold as many carriers as all their valleys do, is 3.52 mₑ. At the edge's own wavevector, the next band of its spin lies 0.13 eV higher. Among the states within 0.1 eV of the edge, that vertical distance falls to zero. The other spin's edge lies about 0.37 eV higher.", "Holes, whose edge lies at a point near k = (0.51, 0, 0.06): 1.72 mₑ at 2° from the normal to the bc plane, 4.79 at 2° from c and 19.3 along b, with a harmonic mean of 3.56. Their band comes within 0.02 eV of that edge at the zone-boundary point k = (0.5, 0.5, 0), where the gap counts as direct. Their density-of-states mass, that of one band with both spins which would hold as many carriers as all their valleys do, is 4.12 mₑ. At the edge's own wavevector, the next band of its spin lies 0.17 eV lower. Among the states within 0.1 eV of the edge, that vertical distance falls to about 0.04 eV. The other spin's edge lies about 0.08 eV lower.", "With a gap under 0.1 eV the masses are unsure, since a slight error in the levels could close it, or change a light mass greatly.", "The remaining notes are on the crystal's structure and ground state.", "Its opposed Ag moments are equal, as in an antiferromagnet, and it counts as ferrimagnetic only because no symmetry relates their sites.", "Without a U, the gap in r²SCAN of a compound with moments on an open d shell can be several times too narrow."]}, "run_times": {"this_property": ["r²SCAN single point with band energies, 8 runs (40 atoms, 224 k-points, spin-polarised): from 63 s (bands at 1 k-point) to 3.3 min (bands at 264 k-points) on 16 vCPUs (AMD EPYC), summing to 19 min.", "BoltzTraP2, band interpolation and Boltzmann transport (40 atoms, 13 bands, 538 irreducible k-points): 10 s on 4 vCPUs (AMD EPYC).", "Together these used 5.1 vCPU-hours."]}}